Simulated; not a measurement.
{"subject": "Segregation of Al in place of Hf, at charge -1, to the (011) twin boundary of HfO2 (monoclinic)", "series": ["Guests in place of Hf at the (011) twin boundary of HfO2 (monoclinic), in which the guest or its charge changes", "Al in place of Hf, at charge -1, at the grain boundaries of HfO2 (monoclinic), in which the boundary changes"], "method": "Plane-wave PAW r²SCAN, at a cutoff of 540 eV, with no spin–orbit coupling, zero-point energy or entropy. The periodic cell has 324 sites and one guest for every 1.13 nm² of the boundary, 9.5 Å from its images. Its size is fixed, and its second boundary is 17.1 Å away. The learned potential PET-MAD proposed forms at the boundary from 72 starts, and another from 90 more. r²SCAN relaxed 17 of those forms, mostly the likeliest to be lowest, and then 3 distortions of its lowest. The perfect crystal, in a cell of 240 sites, was searched likewise. Throughout, the perfect crystal included, the guest replaces one Hf atom. It may prefer another sort of site, which isn't compared here. A guest beside a vacancy wasn't tried, and a large one may lie lower there. Relaxations ran to 0.015 eV/Å, looser than the program's default, on 2 k-points with a Gaussian smearing of 0.01 eV. Each energy is a single point, with a search for lower electronic states, extrapolated to no smearing. The other cells' meshes are about as dense. The other methods are such single points on r²SCAN's lowest structures, scaled to their own volume of HfO2: HSE06 (510 eV, lengths × 1), DD-PBE0 (510 eV, lengths × 1.001) and PBEsol (510 eV, lengths × 0.9974). DD-PBE0 is the dielectric-dependent hybrid, with 22.0% of exact exchange, from r²SCAN's ε∞ of the crystal. The hybrids' search is the program's lighter one, without its test of stability. The cell's charge is fixed, on a uniform background. No energy or level is corrected for its images, whose effect only partly cancels between sites, and the boundary has no space charge of its own. Levels are one-electron energies, averaged over the k-points and counted from the perfect crystal's valence edge in the same method. Up to four near the gap are listed, if they lie in it or have a fifth of their weight near the guest. Neighbours are an element's atoms up to 1.25 times as far as its nearest. A segregation energy is a form's energy less that of the guest's lowest form in the perfect crystal, so a negative one means that the boundary binds it. For that, the perfect crystal's form was copied to places in the middle of a grain of the same cell and relaxed there, and their mean is the zero. The other methods take one copy, and are corrected by how far that lies from the mean in r²SCAN. Whether the guest would dissolve or precipitate isn't tested.", "known_errors": "In our tests on 5 cases in oxides, twice the area moved the lowest segregation energy by 0.07 eV on average (12% of the mean size, and at most 0.29 eV). Harder searches on other potentials found a form over 0.05 eV lower, in the bulk or at the boundary, in none of 12 random cases.", "lab_check": "Our segregation energies in oxides have no lab check, as we found no usable measurement.", "clean_boundary": {"method": "r²SCAN", "crystal": "monoclinic", "disorientation_deg": 89.54, "energy_J_m2": 0.725, "excess_volume_A": -0.14, "roomiest_hole_radius_A": 2.13, "roomiest_hole_radius_in_the_bulk_A": 2.03, "repeat_in_coincidence_cells": 1, "found_by": "A search of 1,266 trials on interatomic potentials, ranked by the learned PET-MAD, varied the grains' slide, the boundary's number of atoms and its repeat, at the crystal's composition. r²SCAN relaxed the lowest candidates, and this is the lowest of those that ended soundly, or the simplest that ties with it. Another form lies within 3% of its energy.", "electron's_potential_in_the_upper_grain_over_the_lower_eV": -0.46, "parted_faces": "That work of separation is to the faces that its cut leaves. "}, "gap_of_the_perfect_crystal_eV": {"r²SCAN": 4.59, "HSE06": 5.68, "DD-PBE0": 6.15, "PBEsol": 4.0}, "doubts": ["Some of these results are doubtful; see the notes after them."], "in_the_perfect_crystal": [{"form": "in place of Hf", "r²SCAN": {"site_without_the_guest": {"neighbours": "7 O at a mean 2.15 Å", "Voronoi_volume_A3": 9.2}, "guest_to_neighbours_A": {"O": [1.85, 1.93, 1.94, 2.08, 2.09, 2.11]}, "guest_Voronoi_volume_A3": 8.1, "largest_move_of_the_host_A": 0.3, "guest_Bader_charge_e": 2.6, "levels": [{"eV": 0.05, "filling": 1.0, "share_on_the_guest": 0.0, "share_within_3.2_A": 0.4}]}}], "in_a_grains_middle": [{"form": "in place of Hf", "r²SCAN": {"site_without_the_guest": {"neighbours": "7 O at a mean 2.15 Å", "Voronoi_volume_A3": 9.2}, "guest_to_neighbours_A": {"O": [1.86, 1.94, 1.94, 2.06, 2.06, 2.15]}, "guest_Voronoi_volume_A3": 8.2, "largest_move_of_the_host_A": 0.27, "guest_Bader_charge_e": 2.6, "levels": [{"eV": 0.19, "filling": 1.0, "share_on_the_guest": 0.0, "share_within_3.2_A": 0.35}, {"eV": 4.25, "filling": 0.0, "share_on_the_guest": 0.0, "share_within_3.2_A": 0.0}, {"eV": 4.34, "filling": 0.0, "share_on_the_guest": 0.0, "share_within_3.2_A": 0.0}, {"eV": 4.37, "filling": 0.0, "share_on_the_guest": 0.0, "share_within_3.2_A": 0.0}], "copies_from_their_mean_eV": [0.0, 0.0, 0.0, 0.0]}, "HSE06": {"levels": [{"eV": 5.31, "filling": 0.0, "share_on_the_guest": 0.0, "share_within_3.2_A": 0.0}, {"eV": 5.41, "filling": 0.0, "share_on_the_guest": 0.0, "share_within_3.2_A": 0.0}, {"eV": 5.44, "filling": 0.0, "share_on_the_guest": 0.0, "share_within_3.2_A": 0.0}, {"eV": 5.47, "filling": 0.0, "share_on_the_guest": 0.0, "share_within_3.2_A": 0.0}]}}], "at_the_boundary": [{"form": "in place of Hf, 0.3 Å from the plane (the roomiest site)", "such_places_per_nm2": 2.66, "r²SCAN": {"site_without_the_guest": {"neighbours": "6 O at a mean 2.12 Å", "Voronoi_volume_A3": 9.7}, "guest_off_that_site_A": 0.4, "guest_to_neighbours_A": {"O": [1.81, 1.83, 1.88, 1.94, 1.94]}, "guest_Voronoi_volume_A3": 8.5, "largest_move_of_the_host_A": 0.88, "guest_Bader_charge_e": 2.59, "levels": [{"eV": 0.4, "filling": 1.0, "share_on_the_guest": 0.01, "share_within_3.2_A": 0.79}, {"eV": 4.3, "filling": 0.0, "share_on_the_guest": 0.0, "share_within_3.2_A": 0.0}, {"eV": 4.37, "filling": 0.0, "share_on_the_guest": 0.0, "share_within_3.2_A": 0.0}, {"eV": 4.47, "filling": 0.0, "share_on_the_guest": 0.0, "share_within_3.2_A": 0.0}], "segregation_energy_eV": -1.46}, "HSE06": {"levels": [{"eV": 0.36, "filling": 1.0, "share_on_the_guest": 0.01, "share_within_3.2_A": 0.79}, {"eV": 5.37, "filling": 0.0, "share_on_the_guest": 0.0, "share_within_3.2_A": 0.0}, {"eV": 5.44, "filling": 0.0, "share_on_the_guest": 0.0, "share_within_3.2_A": 0.0}, {"eV": 5.55, "filling": 0.0, "share_on_the_guest": 0.0, "share_within_3.2_A": 0.0}]}}, {"form": "in place of Hf, 0.4 Å from the plane", "such_places_per_nm2": 2.66, "r²SCAN": {"site_without_the_guest": {"neighbours": "7 O at a mean 2.16 Å", "Voronoi_volume_A3": 9.3}, "guest_to_neighbours_A": {"O": [1.81, 1.88, 1.88, 1.91, 2.02]}, "guest_Voronoi_volume_A3": 8.1, "largest_move_of_the_host_A": 0.73, "guest_Bader_charge_e": 2.59, "levels": [{"eV": 0.14, "filling": 1.0, "share_on_the_guest": 0.0, "share_within_3.2_A": 0.01}, {"eV": 0.27, "filling": 1.0, "share_on_the_guest": 0.0, "share_within_3.2_A": 0.08}, {"eV": 4.29, "filling": 0.0, "share_on_the_guest": 0.0, "share_within_3.2_A": 0.0}, {"eV": 4.37, "filling": 0.0, "share_on_the_guest": 0.0, "share_within_3.2_A": 0.0}], "segregation_energy_eV": -1.03}}, {"form": "in place of Hf, 3.0 Å from the plane", "such_places_per_nm2": 2.66, "r²SCAN": {"site_without_the_guest": {"neighbours": "7 O at a mean 2.15 Å", "Voronoi_volume_A3": 9.2}, "guest_to_neighbours_A": {"O": [1.85, 1.92, 1.99, 2.01, 2.05, 2.09]}, "guest_Voronoi_volume_A3": 8.0, "largest_move_of_the_host_A": 0.36, "guest_Bader_charge_e": 2.6, "levels": [{"eV": 0.11, "filling": 1.0, "share_on_the_guest": 0.0, "share_within_3.2_A": 0.01}, {"eV": 0.13, "filling": 1.0, "share_on_the_guest": 0.0, "share_within_3.2_A": 0.0}, {"eV": 4.32, "filling": 0.0, "share_on_the_guest": 0.0, "share_within_3.2_A": 0.0}, {"eV": 4.39, "filling": 0.0, "share_on_the_guest": 0.0, "share_within_3.2_A": 0.01}], "segregation_energy_eV": -0.83}}, {"form": "in place of Hf, 1.4 Å from the plane (the tightest site)", "such_places_per_nm2": 2.66, "r²SCAN": {"site_without_the_guest": {"neighbours": "7 O at a mean 2.15 Å", "Voronoi_volume_A3": 9.1}, "guest_off_that_site_A": 0.41, "guest_to_neighbours_A": {"O": [1.84, 1.85, 1.92, 1.96, 2.02]}, "guest_Voronoi_volume_A3": 8.4, "largest_move_of_the_host_A": 0.29, "guest_Bader_charge_e": 2.59, "levels": [{"eV": 0.24, "filling": 1.0, "share_on_the_guest": 0.0, "share_within_3.2_A": 0.45}, {"eV": 4.31, "filling": 0.0, "share_on_the_guest": 0.0, "share_within_3.2_A": 0.0}, {"eV": 4.38, "filling": 0.0, "share_on_the_guest": 0.0, "share_within_3.2_A": 0.0}], "segregation_energy_eV": -0.66}}, {"form": "in place of Hf, 3.3 Å from the plane", "such_places_per_nm2": 2.66, "r²SCAN": {"site_without_the_guest": {"neighbours": "7 O at a mean 2.14 Å", "Voronoi_volume_A3": 9.2}, "guest_to_neighbours_A": {"O": [1.9, 1.91, 1.95, 1.98, 2.09, 2.11]}, "guest_Voronoi_volume_A3": 8.1, "largest_move_of_the_host_A": 0.31, "guest_Bader_charge_e": 2.6, "levels": [{"eV": 4.34, "filling": 0.0, "share_on_the_guest": 0.0, "share_within_3.2_A": 0.0}, {"eV": 4.42, "filling": 0.0, "share_on_the_guest": 0.0, "share_within_3.2_A": 0.01}], "segregation_energy_eV": -0.62}}, {"form": "in place of Hf, 2.2 Å from the plane", "such_places_per_nm2": 2.66, "r²SCAN": {"site_without_the_guest": {"neighbours": "7 O at a mean 2.18 Å", "Voronoi_volume_A3": 9.2}, "guest_off_that_site_A": 0.4, "guest_to_neighbours_A": {"O": [1.82, 1.9, 1.94, 1.96, 1.98]}, "guest_Voronoi_volume_A3": 8.5, "largest_move_of_the_host_A": 1.08, "guest_Bader_charge_e": 2.59, "levels": [{"eV": 0.17, "filling": 1.0, "share_on_the_guest": 0.0, "share_within_3.2_A": 0.13}, {"eV": 4.33, "filling": 0.0, "share_on_the_guest": 0.0, "share_within_3.2_A": 0.0}, {"eV": 4.41, "filling": 0.0, "share_on_the_guest": 0.0, "share_within_3.2_A": 0.0}], "segregation_energy_eV": -0.52}}], "lowest_form": {"segregation_energy_eV": {"r²SCAN": -1.46, "HSE06": -1.49, "DD-PBE0": -1.48, "PBEsol": -1.4}, "agreement": "The methods agree on the sign. In r²SCAN, HSE06, DD-PBE0 and PBEsol the boundary binds the guest. They span 0.09 eV, or 6% of the largest."}, "structure": {"about": "The lowest form at the boundary, relaxed in r²SCAN, in Å, from the guest outwards. The boundary is normal to z.", "cell": [[9.356, -7.357, 0.0], [5.985, 7.357, 0.0], [-0.022, 0.17, 32.833]], "atoms": "Al 0.00 0.00 0.00; O 1.79 -0.23 0.00; O -0.57 -0.02 -1.74; O -0.68 -0.04 1.75; O -0.92 -1.71 0.01; O -0.66 1.83 0.04; O -2.86 0.35 -0.52; O 1.67 -2.66 0.00; Hf -2.25 -1.44 -1.73; Hf -1.77 1.81 2.01; Hf -1.83 1.78 -1.99; Hf -2.23 -1.60 1.72; O 2.09 0.24 2.61; Hf 2.63 -1.53 1.54; O 2.18 0.28 -2.66; Hf 2.70 -1.52 -1.65; O 1.09 -2.09 -2.67; Hf 0.55 3.56 -0.01; O 1.72 2.82 -1.44; O 1.70 2.81 1.48; O 1.10 -2.14 2.73; Hf 0.42 -0.26 -3.61; Hf -0.12 -3.65 -0.02; Hf 0.42 -0.30 3.62; O -3.18 0.21 2.28; O -0.20 1.77 -3.54; O -0.22 1.73 3.57; O -3.56 -1.96 0.13; O -2.82 0.27 -2.99; O -1.54 -3.51 -1.77; O -0.69 3.75 1.87; O -0.69 3.80 -1.78; O -1.16 -1.80 -3.72; O -1.52 -3.58 1.83; O -1.18 -1.77 3.73; Hf 3.38 1.79 2.01; Hf 3.41 1.86 -2.02; O 4.08 -1.77 -0.03; O -3.42 2.85 1.46; O 4.33 1.81 0.04; O -3.45 2.88 -1.44; Hf -4.73 -0.16 0.04; O 4.40 -0.12 1.79; O 4.52 -0.01 -1.76; Hf -0.03 -3.68 -3.32; O 0.69 -4.67 -1.54; O 0.74 -4.68 1.50; Hf -0.01 -3.74 3.31; Hf 0.89 3.64 3.32; Hf 0.85 3.69 -3.28; O -3.97 -2.05 -2.66; O -2.60 2.49 3.85; O -3.91 -2.14 2.86; O 2.58 2.63 3.86; O 3.53 -3.59 -1.81; O -2.51 2.80 -3.81; O 3.54 -3.56 1.87; O 2.63 2.77 -3.83; Hf 5.46 -0.10 0.02; O 1.57 -0.93 -5.18; O 1.61 -0.83 5.20; O -0.72 0.11 -5.48; O -0.14 5.53 0.01; O -0.71 0.14 5.54; O 3.94 -1.80 -3.70; O 3.98 -1.82 3.79; Hf -4.61 3.63 0.00; O -5.63 -0.06 -1.76; Hf -4.66 -0.29 -3.68; Hf -4.70 -0.33 3.63; Hf -1.39 2.15 -5.38; Hf -1.37 2.16 5.43; O -2.77 5.38 0.15; O -5.77 1.85 0.07; O -5.84 -0.11 1.80; Hf -1.44 5.74 1.72; O 1.75 -4.57 -3.82; O -3.45 -0.74 5.18; Hf -1.79 -1.82 5.75; O 4.89 1.71 3.57; Hf -1.79 -1.84 -5.74; Hf -1.41 5.90 -1.73; O 4.91 1.76 -3.57; O 1.68 -4.79 3.85; Hf 2.48 -5.57 1.98; Hf 2.43 -5.60 -1.98; O -3.59 -1.01 -5.26; O 0.22 3.63 -5.33; O 0.21 3.62 5.35; Hf -4.28 3.65 3.31; Hf -4.29 3.70 -3.28; O -0.66 -3.72 -5.35; O -0.65 -3.73 5.35; Hf 5.49 -0.36 3.63; O -5.31 1.75 -3.54; O -5.35 1.71 3.54; Hf 5.54 -0.30 -3.67; O -3.03 5.17 2.92; O -0.29 5.54 -3.70; O -3.13 5.32 -2.64; O -0.27 5.57 3.75; O 2.00 1.57 -6.34; Hf 3.31 -1.84 -5.73; Hf 3.31 -1.83 5.75; Hf 3.74 2.15 -5.43; Hf 3.75 2.16 5.43; O 2.07 1.60 6.48; Hf 0.85 0.00 -6.97; O 4.39 0.11 -5.49; Hf 0.87 0.05 6.99; O 4.40 0.13 5.54; O -3.12 1.56 -6.31; O 1.42 -7.06 -0.48; O -3.03 1.60 6.53; O 2.10 -3.39 6.24; O 7.07 0.18 2.35; O -0.24 -1.90 7.24; O -0.22 -1.95 -7.23; O 2.16 -3.43 -6.34; O -0.29 1.87 -7.37; O -0.26 1.96 7.42; O -2.16 3.98 6.20; O -3.01 -3.37 6.24; O -2.07 3.92 -6.36; O -2.94 -3.43 -6.38; O 1.42 -7.11 -2.97; O 4.45 -3.73 -5.33; O 4.45 -3.77 5.36; Hf -0.92 5.51 -5.74; O -2.50 -0.89 -7.56; O -5.84 0.10 -5.49; Hf 2.86 -5.21 -5.39; O -5.81 0.13 5.54; O 2.60 -0.91 -7.55; Hf -0.93 5.54 5.75; Hf 2.88 -5.21 5.43; O 2.53 -1.00 7.59; O -2.58 -1.01 7.58; Hf 1.28 3.36 -7.26; Hf 1.30 3.43 7.29; Hf -4.24 0.05 6.99; Hf -4.26 -0.01 -6.99; Hf 0.42 -3.99 -7.26; Hf 0.43 -3.93 7.30; O 6.64 -1.01 -5.24; O 6.77 -0.73 5.19; O 1.12 -5.80 -6.32; O 1.21 -5.75 6.52; Hf -3.83 3.36 -7.25; Hf -3.82 3.42 7.29; O 4.88 -1.90 7.23; O 4.88 -1.95 -7.24; O 4.83 1.87 -7.38; O 0.21 -0.05 -9.02; O 0.21 0.02 9.03; O 0.64 5.40 -7.25; O 4.85 1.96 7.42; O 0.64 5.46 7.23; Hf 5.97 -0.02 -6.99; Hf 5.98 0.05 6.99; O -5.40 1.87 -7.38; Hf -1.36 -1.44 9.13; Hf -1.35 -1.53 -9.12; O -5.38 1.96 7.42; O 2.42 2.73 -8.85; Hf -0.93 1.83 -9.39; O -2.69 2.72 -8.84; Hf -0.93 1.93 9.43; O 2.52 2.98 8.86; O -2.58 3.01 8.86; O -0.72 -3.58 -9.15; O -0.70 -3.47 9.23; O 0.15 3.77 -9.15; Hf 3.75 -1.54 -9.11; Hf 3.76 -1.44 9.13; O 0.17 3.89 9.22; O 1.65 -4.36 8.87; O -1.72 6.34 7.58; O -1.63 6.45 -7.56; O 1.56 -4.63 -8.84; O -2.15 0.38 9.90; O -4.91 -0.06 -9.03; O -4.91 0.01 9.03; O -2.07 0.26 -10.09; O 2.97 0.37 9.91; O 1.99 -2.10 -10.03; Hf 4.18 1.83 -9.40; O 5.32 -0.06 -9.02; O 5.32 0.02 9.03; Hf 4.19 1.93 9.44; O 3.04 0.26 -10.08; O 2.11 -2.00 10.26; O -3.12 -2.09 -10.03; O 4.39 -3.58 -9.15; O 4.41 -3.47 9.22; Hf -0.49 5.82 -9.12; O -3.01 -2.00 10.26; Hf -0.49 5.91 9.13; O 0.64 1.71 -10.91; Hf 1.31 -0.16 11.00; Hf 1.30 -0.33 -10.99; O 0.63 1.85 10.91; O -0.26 -1.62 11.10; O -0.29 -1.82 -11.07; Hf 0.87 -3.55 10.68; Hf 0.85 -3.69 -10.64; Hf -6.04 1.83 -9.40; Hf -6.04 1.93 9.44; Hf 1.72 3.67 -10.64; Hf 1.75 3.81 10.67; O -2.25 5.26 -10.03; O -1.61 2.84 -11.15; Hf -3.80 -0.16 11.00; Hf -3.81 -0.33 -11.00; O -1.75 2.68 11.27; Hf -3.40 3.67 -10.63; O -2.13 5.36 10.27; Hf -3.37 3.81 10.67; O -4.47 1.71 -10.91; O -4.48 1.85 10.91; O 3.51 2.84 -11.15; O 3.37 2.69 11.27; O 4.82 -1.82 -11.07; O 4.85 -1.62 11.10; O -0.24 -5.50 10.91; O -0.23 -5.65 -10.91; O -7.26 0.37 9.90; O 2.64 -4.52 -11.15; O -7.18 0.26 -10.09; O -5.38 -1.62 11.10; O -5.41 -1.82 -11.07; O 2.50 -4.67 11.27; Hf 6.42 -0.33 -11.00; Hf 6.42 -0.16 11.00; O 2.41 -0.99 -12.59; O 2.54 -0.46 12.60; O 0.11 0.04 -12.86; O -2.58 -0.46 12.60; Hf -0.53 2.08 -12.71; O 0.17 0.28 12.90; O -2.70 -1.00 -12.59; Hf -0.45 2.33 12.79; O 0.24 -3.58 12.69; Hf -0.94 -1.62 13.10; O 0.21 -3.74 -12.70; O 1.08 3.61 -12.70; Hf -0.93 -1.88 -13.10; O 1.11 3.77 12.69; Hf 4.59 2.08 -12.71; O -2.40 1.53 -13.37; O 2.72 1.53 -13.38; O -5.00 0.04 -12.86; O -4.03 3.61 -12.70; Hf 4.66 2.33 12.79; O -4.94 0.28 12.90; O -4.01 3.77 12.69; Hf 4.18 -1.62 13.10; Hf 4.19 -1.88 -13.09; O 5.23 0.04 -12.86; O 5.28 0.28 12.90; O -2.15 -3.18 13.47; Hf -5.64 2.08 -12.71; Hf -5.57 2.33 12.79; O 2.96 -3.19 13.48; O -1.28 4.17 13.47; Hf -0.06 5.47 -13.09; O -1.83 6.36 -12.59; Hf -0.07 5.74 13.10; O -1.20 3.84 -13.74; O -2.07 -3.52 -13.75; O -1.70 6.90 12.60; O -1.91 1.79 14.24; Hf 1.73 0.03 -14.40; O 3.04 -3.52 -13.74; Hf 1.70 0.21 14.45; O 0.61 -1.77 14.56; O 3.21 1.79 14.24; O 1.85 -5.83 -13.38; O 0.44 1.85 -14.63; O 0.62 -2.00 -14.61; O 0.72 2.11 14.62; Hf -3.38 0.03 -14.41; Hf -3.42 0.21 14.45; O -1.76 -1.06 -14.95; O -1.79 -0.86 14.97; Hf 2.18 3.25 -14.59; Hf 1.31 -4.10 -14.60; Hf 1.38 -3.74 14.69; Hf -2.93 3.25 -14.59; Hf 2.25 3.62 14.69; O -4.51 -1.77 14.56; O 3.36 -1.06 -14.95; O 3.33 -0.86 14.98; Hf -2.86 3.62 14.69; O -4.40 2.11 14.62; O -4.49 -2.00 -14.61; O 2.34 -5.57 14.24; O -4.68 1.85 -14.63; O -0.15 -5.25 14.62; O -0.43 -5.51 -14.63; O 5.72 -1.77 14.56; O 5.73 -2.00 -14.61; Hf 6.85 0.03 -14.41; Hf 6.81 0.21 14.45; O -2.30 1.52 -15.84; O 2.81 1.52 -15.84; O -0.89 6.30 -14.95; O -0.92 6.50 14.97; O 0.56 0.13 16.35; Hf -0.63 -1.84 -16.39; Hf -0.45 2.12 16.38; O -2.35 -3.37 16.23; O -1.48 3.99 16.23; O 2.77 -3.37 16.23; O 1.04 3.60 -16.40; O 0.17 -3.76 -16.40; O -4.55 0.13 16.35; O 1.94 -5.84 -15.84; Hf 4.48 -1.84 -16.38; Hf 4.66 2.12 16.38; O -4.07 3.60 -16.40; Hf 0.24 5.52 -16.39; O 5.67 0.13 16.35; Hf -5.56 2.12 16.37"}, "notes_on_the_results": {"doubts": ["The cell's two grains differ in potential. The zero is in the one at smaller z, and against the other every segregation energy would change by about +0.5 eV."]}, "run_times": ["relaxations with the learned potential PET-MAD, which propose the guest's sites, 2 runs (240 to 324 atoms): 507 to 2,327 s each on 16 vCPUs (AMD EPYC).", "r²SCAN relaxation, 9 runs (240 to 324 atoms): 183 to 1,000 s each on 16 vCPUs (AMD EPYC, Intel Xeon, Intel Xeon 6975P-C).", "r²SCAN single point, with a search for lower electronic states, in the DFT code (240 atoms): 31 s on one H200.", "drawing starts for a learned potential, 2 runs (240 to 324 atoms): 3 to 12 s each on 4 vCPUs (Intel Xeon).", "relaxations with a learned potential, and not DFT, 2 runs (240 to 324 atoms): 2 to 25 s each on one shared H100.", "r²SCAN single point, with a search for lower electronic states, in the DFT code, 11 runs (240 to 324 atoms): 26 to 53 s each on one H100.", "r²SCAN relaxation, 16 runs (324 atoms): 264 to 1,066 s each on 32 vCPUs (AMD EPYC, Intel Xeon).", "r²SCAN single point, with a search for lower electronic states, in the DFT code (324 atoms): 1,650 s on 32 vCPUs (AMD EPYC 9755).", "r²SCAN band edges of the perfect crystal (12 atoms): 5 s on 16 vCPUs (AMD EPYC).", "HSE06 stresses of the perfect crystal, for its lattice, in the DFT code (12 atoms): 42 s on 16 vCPUs (AMD EPYC).", "HSE06 single point, with a search for lower electronic states, in the DFT code, 3 runs (324 atoms): 151 to 157 s each on one H100.", "HSE06 band edges of the perfect crystal (12 atoms): 14 s on 16 vCPUs (AMD EPYC).", "r²SCAN electronic permittivity of the perfect crystal (12 atoms): 29 s on 16 vCPUs (AMD EPYC).", "DD-PBE0 stresses of the perfect crystal, for its lattice, in the DFT code (12 atoms): 34 s on 16 vCPUs (AMD EPYC).", "DD-PBE0 single point, with a search for lower electronic states, in the DFT code, 3 runs (324 atoms): 181 to 184 s each on one H100.", "DD-PBE0 band edges of the perfect crystal (12 atoms): 16 s on 16 vCPUs (AMD EPYC).", "PBEsol stresses of the perfect crystal, for its lattice, in the DFT code (12 atoms): 10 s on 16 vCPUs (AMD EPYC).", "PBEsol single point, with a search for lower electronic states, in the DFT code, 2 runs (324 atoms): 29 to 31 s each on one H100.", "PBEsol single point, with a search for lower electronic states, in the DFT code (324 atoms): 905 s on 32 vCPUs (AMD EPYC).", "PBEsol band edges of the perfect crystal (12 atoms): 4 s on 16 vCPUs (AMD EPYC).", "r²SCAN relaxation, 16 runs (324 atoms): 22 to 32 s each on one H100."]}